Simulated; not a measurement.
{"formula": "Mn3Ta2S8", "space_group": "Pbam", "property": "band gap", "method": {"name": "HSE06, without phonons or spin–orbit coupling", "program": "dft", "known_error": "In our tests HSE06 and r²SCAN disagreed on which magnets are half-metals, as on Co₂MnSi and Co₂FeSi, and we have no test of one spin's gap against measurement."}, "notes": ["HSE06 exaggerates a metal's splitting of the spins, and can make a half-metal of one that really has no such gap, or no moments.", "The calculation keeps the crystal's symmetry, so it could miss a gap that needs orbitals or charges to order, or atoms to pair.", "Spin–orbit coupling, which is left out, can open a gap in a partly filled 4d or 5d shell.", "The remaining notes are on the crystal's structure and ground state.", "Without a U, r²SCAN can turn an insulating sulfide or selenide with moments into a metal, as r²SCAN did GaV₄S₈ in our tests, though most such metals had no gap in HSE06 either.", "r²SCAN can give a metal moments that are too large, or that the real one lacks, and can choose the wrong order."], "structure": {"cell": {"a": 10.694, "b": 14.803, "c": 3.337}, "sites": [["Mn", "2a", 0, 0, 0], ["Mn", "4g", 0.1431, 0.2714, 0], ["Ta", "4h", 0.1875, 0.8794, 0.5], ["S", "4g", 0.0207, 0.8451, 0], ["S", "4g", 0.2134, 1.0009, 0], ["S", "4h", 0.0814, 0.3704, 0.5], ["S", "4h", 0.2283, 0.715, 0.5]], "relaxed_in": "r²SCAN", "starting_structure": "a guess, made by putting other elements into another crystal's structure, and relaxing or resizing it with learned potentials"}, "values": {"band_gap_eV": 0.0, "gap_of_one_spin_eV": 1.44}, "ground_state": {"method": "r²SCAN", "program": "dft", "energy_above_hull_meV_per_atom": 67, "band_gap_eV": 0.0, "band_gap_with_spin_orbit_eV": 0.0, "magnetic_order": "ferromagnetic"}, "notes_on_the_results": {"notes": ["It is a half-metal in HSE06: the majority spin has a gap of 1.44 eV, with the Fermi level about 0.7 eV above the gap's lower edge.", "In r²SCAN it is a half-metal too."]}, "run_times": {"this_property": ["HSE06 single point with band energies, 3 runs (26 atoms, 32 k-points, spin-polarised): from 76 s (bands at 1 k-point) to 1.7 min (bands at 8 k-points) on 32 vCPUs (AMD EPYC), summing to 4.5 min.", "PBEsol+U single point, 4 runs (26 atoms, 6 k-points, spin-polarised): 30 to 47 s each on 4 vCPUs (AMD EPYC), summing to 2.6 min.", "PBEsol+U search for the lowest filling of the orbitals (26 atoms, 6 k-points, spin-polarised, light settings): 2.7 min on 4 vCPUs (AMD EPYC).", "Together these used 2.8 vCPU-hours."]}}